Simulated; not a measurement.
{"series": "Ordered monolayers: R–NH₂ → RNH₂*; bare α-Al₂O₃(0001); 5.11 molecules per nm²", "what_changes": "the tail", "about": "These values are gathered from the members' own records, and the series may have further members that aren't given here. A pair of members is compared in the methods that have both. The methods disagree on it if two put it in opposite orders, each by more than any stated margin, and it's otherwise too close to tell if one is within that margin. Signs are counted likewise. A percentage is null where the mean size is within the margin. Agreement between methods doesn't show that they're right.", "quantities": [{"quantity": "the energy of the equation, per molecule, in eV", "methods_and_checks": ["Plane-wave PAW DFT in VASP 6.6.1, at 0 K with no vibrations. rev-vdW-DF2 relaxed the structures, and r²SCAN+rVV10, optB88-vdW and BEEF-vdW are single points on those. These calculations missed our marks against measured monolayers, as their changes of work function are off by 69 to 87%, mostly too negative, and their energies are unchecked. A second, harder search of 55 random layers found a packing over 0.1 eV lower for 3 of them, by up to 0.3 eV (16%). It moved their changes of work function, which depend strongly on the packing, by about 0.14 eV (12%) on average, and by up to 1.6 eV."], "members": [{"member": "R = butyl", "rev-vdW-DF2": -1.73, "r²SCAN+rVV10": -1.83, "optB88-vdW": -1.94, "BEEF-vdW": -1.41}, {"member": "R = phenyl", "rev-vdW-DF2": -1.42, "r²SCAN+rVV10": -1.56, "optB88-vdW": -1.65, "BEEF-vdW": -0.95}, {"member": "R = octyl", "rev-vdW-DF2": -2.03, "r²SCAN+rVV10": -2.14, "optB88-vdW": -2.39, "BEEF-vdW": -1.61}, {"member": "R = dodecyl", "rev-vdW-DF2": -2.33, "r²SCAN+rVV10": -2.46, "optB88-vdW": -2.83, "BEEF-vdW": -1.76}, {"member": "R = octadecyl", "rev-vdW-DF2": -2.79, "r²SCAN+rVV10": -2.9, "optB88-vdW": -3.51, "BEEF-vdW": -2.13}], "agreement": {"margin": 0.1, "all methods": {"on_each_member's_sign": {"agree": 5, "disagree": 0}, "on_each_pair's_order": {"agree": 10, "disagree": 0}}, "r²SCAN+rVV10 against rev-vdW-DF2": {"on_each_member's_sign": {"agree": 5, "disagree": 0}, "on_each_pair's_order": {"agree": 10, "disagree": 0}, "mean_difference": -0.118, "mean_absolute_difference_as_percent_of_the_mean_size": 5.7, "mean_absolute_difference_in_changes_between_members_as_percent_of_their_mean_size": 3.0}, "optB88-vdW against rev-vdW-DF2": {"on_each_member's_sign": {"agree": 5, "disagree": 0}, "on_each_pair's_order": {"agree": 10, "disagree": 0}, "mean_difference": -0.404, "mean_absolute_difference_as_percent_of_the_mean_size": 19.6, "mean_absolute_difference_in_changes_between_members_as_percent_of_their_mean_size": 38.6}, "BEEF-vdW against rev-vdW-DF2": {"on_each_member's_sign": {"agree": 5, "disagree": 0}, "on_each_pair's_order": {"agree": 10, "disagree": 0}, "mean_difference": 0.488, "mean_absolute_difference_as_percent_of_the_mean_size": 23.7, "mean_absolute_difference_in_changes_between_members_as_percent_of_their_mean_size": 24.9}}}, {"quantity": "the change of work function, in eV", "methods_and_checks": ["Plane-wave PAW DFT in VASP 6.6.1, at 0 K with no vibrations. rev-vdW-DF2 relaxed the structures, and r²SCAN+rVV10, optB88-vdW and BEEF-vdW are single points on those. These calculations missed our marks against measured monolayers, as their changes of work function are off by 69 to 87%, mostly too negative, and their energies are unchecked. A second, harder search of 55 random layers found a packing over 0.1 eV lower for 3 of them, by up to 0.3 eV (16%). It moved their changes of work function, which depend strongly on the packing, by about 0.14 eV (12%) on average, and by up to 1.6 eV."], "members": [{"member": "R = butyl", "rev-vdW-DF2": -3.68, "r²SCAN+rVV10": -3.73, "optB88-vdW": -3.71, "BEEF-vdW": -3.71}, {"member": "R = phenyl", "rev-vdW-DF2": -3.18, "r²SCAN+rVV10": -3.21, "optB88-vdW": -3.21, "BEEF-vdW": -3.2}, {"member": "R = octyl", "rev-vdW-DF2": -3.73, "r²SCAN+rVV10": -3.77, "optB88-vdW": -3.75, "BEEF-vdW": -3.76}, {"member": "R = dodecyl", "rev-vdW-DF2": -3.68, "r²SCAN+rVV10": -3.73, "optB88-vdW": -3.71, "BEEF-vdW": -3.71}, {"member": "R = octadecyl", "rev-vdW-DF2": -3.62, "r²SCAN+rVV10": -3.66, "optB88-vdW": -3.65, "BEEF-vdW": -3.64}], "agreement": {"margin": 0.3, "all methods": {"on_each_member's_sign": {"agree": 5, "disagree": 0}, "on_each_pair's_order": {"agree": 4, "disagree": 0, "too_close_to_tell": 6}}, "r²SCAN+rVV10 against rev-vdW-DF2": {"on_each_member's_sign": {"agree": 5, "disagree": 0}, "on_each_pair's_order": {"agree": 4, "disagree": 0, "too_close_to_tell": 6}, "mean_difference": -0.042, "mean_absolute_difference_as_percent_of_the_mean_size": 1.2, "mean_absolute_difference_in_changes_between_members_as_percent_of_their_mean_size": null}, "optB88-vdW against rev-vdW-DF2": {"on_each_member's_sign": {"agree": 5, "disagree": 0}, "on_each_pair's_order": {"agree": 4, "disagree": 0, "too_close_to_tell": 6}, "mean_difference": -0.028, "mean_absolute_difference_as_percent_of_the_mean_size": 0.8, "mean_absolute_difference_in_changes_between_members_as_percent_of_their_mean_size": null}, "BEEF-vdW against rev-vdW-DF2": {"on_each_member's_sign": {"agree": 5, "disagree": 0}, "on_each_pair's_order": {"agree": 4, "disagree": 0, "too_close_to_tell": 6}, "mean_difference": -0.026, "mean_absolute_difference_as_percent_of_the_mean_size": 0.7, "mean_absolute_difference_in_changes_between_members_as_percent_of_their_mean_size": null}}}]}